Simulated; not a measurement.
{"series": "Adsorption of the compounds MI4 on Ru(0001), with a full layer of H in fcc hollows", "what_changes": "the central atom M", "about": "These values are gathered from the members' own records, and the series may have further members that aren't given here. A pair of members is compared in the methods that have both. The methods disagree on it if two put it in opposite orders, each by more than any stated margin, and it's otherwise too close to tell if one is within that margin. Signs are counted likewise. A percentage is null where the mean size is within the margin. Agreement between methods doesn't show that they're right.", "quantities": [{"quantity": "adsorption energy, in eV", "methods_and_checks": ["Plane-wave PAW DFT, with one adsorbate in a periodic slab's cell. A learned potential proposed the poses, r²SCAN+rVV10 relaxed the best, and the other functionals took its lowest structure, which they relaxed again on metals and left as it was elsewhere, so another form may be lower in them. Each value is for the lowest structure found in which the adsorbate stays whole, counted from the clean slab and the free adsorbate, and is negative for binding. A member that reacted in every start, or in effect in its lowest structure, is missing. Reactions weren't searched for and no barrier was calculated, so a member with no remark on a lower product may be only metastable too. Members can also differ in their cell, as each one's coverage shows, and unlike surfaces in their slab's thickness and in how fully they're ended."], "members": [{"member": "SiI4", "note": "1.0 per nm²; no bond to the surface; the search also met a lower product of a reaction, at -1.12 eV in r²SCAN+rVV10; its class is unchecked against measurements", "r²SCAN+rVV10": -0.67, "rev-vdW-DF2": -0.56, "vdW-DF2": -0.54}, {"member": "TiI4", "note": "1.0 per nm²; no bond to the surface; its class is unchecked against measurements", "r²SCAN+rVV10": -0.72, "rev-vdW-DF2": -0.6, "vdW-DF2": -0.57}, {"member": "HfI4", "note": "1.0 per nm²; no bond to the surface; its class is unchecked against measurements", "r²SCAN+rVV10": -0.71, "rev-vdW-DF2": -0.59, "vdW-DF2": -0.56}], "agreement": {"margin": 0.05, "all methods": {"on_each_member's_sign": {"agree": 3, "disagree": 0}, "on_each_pair's_order": {"agree": 0, "disagree": 0, "too_close_to_tell": 3}}, "rev-vdW-DF2 against r²SCAN+rVV10": {"on_each_member's_sign": {"agree": 3, "disagree": 0}, "on_each_pair's_order": {"agree": 0, "disagree": 0, "too_close_to_tell": 3}, "mean_difference": 0.117, "mean_absolute_difference_as_percent_of_the_mean_size": 16.7, "mean_absolute_difference_in_changes_between_members_as_percent_of_their_mean_size": null}, "vdW-DF2 against r²SCAN+rVV10": {"on_each_member's_sign": {"agree": 3, "disagree": 0}, "on_each_pair's_order": {"agree": 0, "disagree": 0, "too_close_to_tell": 3}, "mean_difference": 0.143, "mean_absolute_difference_as_percent_of_the_mean_size": 20.5, "mean_absolute_difference_in_changes_between_members_as_percent_of_their_mean_size": null}}}]}